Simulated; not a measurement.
{"formula": "Sc2NbMn5B2", "space_group": "P4/mbm", "property": "magnetocrystalline anisotropy and orbital moments", "method": {"name": "r²SCAN with spin–orbit coupling, in the projected form, by second variation, summed by tetrahedra, without the spins' canting", "program": "dft", "known_error": "On 20 ferromagnetic metals in our tests, given their measured structures and orders, it had the measured easy direction for 16 and the anisotropy constant within a factor of two for 10, but another order can reverse its sign. r²SCAN has no unique form for spins that can tilt. On 60 random magnets with small cells, in the DFT code but with smearing, older PAW data and coarser k-meshes, the spin–orbit part in its multicollinear form, which we trust less, differed from the projected form's by a median of 21%, and had the other sign for 6."}, "notes": ["The anisotropy is for 0 K, and includes the dipolar energy. We haven't tested the orbital moments against measurements.", "An element's sites are numbered as they come in the structure.", "The remaining notes are on the crystal's structure and ground state.", "r²SCAN can give a metal moments that are too large, or that the real one lacks, and can choose the wrong order."], "structure": {"cell": {"a": 9.193, "c": 3.123}, "sites": [["Sc", "4g", 0.1758, 0.6758, 0], ["Nb", "2a", 0, 0, 0], ["Mn", "2c", 0, 0.5, 0.5], ["Mn", "8j", 0.0687, 0.2241, 0.5], ["B", "4g", 0.3825, 0.8825, 0]], "relaxed_in": "r²SCAN", "starting_structure": "a guess, made by putting other elements into a known structure and scaling its cell"}, "values": {"anisotropy_constant_MJ_per_m3": -0.64, "anisotropy_energy_meV_per_magnetic_atom": -0.11, "easy_plane_at_right_angles_to": "c", "direction_is_clear_of_the_k_point_error": true, "field_that_turns_it_out_of_the_plane_T": 1.8, "spin_magnetisation_T": 0.88, "orbital_moments_μB": {"spins along c": {"Sc": 0.003, "Nb": -0.02, "Mn1": 0.011, "Mn2": 0.007}, "spins along a": {"Sc": 0.001, "Nb": -0.025, "Mn1": 0.011, "Mn2": 0.008}}}, "ground_state": {"method": "r²SCAN", "program": "dft", "energy_above_hull_meV_per_atom": 140, "magnetic_order": "ferrimagnetic"}, "notes_on_the_results": {"notes": ["Spin–orbit coupling is added to the collinear state by second variation. In r²SCAN the spin moments within atomic spheres are Sc −0.34, Nb −0.93, Mn1 2.28, Mn2 2.54, B −0.25 μB. The magnetic atoms are taken to be those of Mn1 and Mn2.", "The spins lie in the plane at right angles to c. Along c they cost 0.106 meV per magnetic atom more, so K = −0.64 MJ/m³, to within about 0.01 from the k-points and how they are summed.", "In meV per magnetic atom, the energy along a less that along c is made of −0.094 from spin–orbit coupling in second variation with smearing, +0.000 from removing the smearing and −0.012 from the dipolar fields between the atoms (without a sample's shape). Half the change in each element's spin–orbit energy is Sc −0.006, Nb +0.010, Mn −0.097, B +0.000. That splits what two elements cause together equally between them, and would add up to the first part if second order were exact.", "Orbital moments are means over a site's atoms, projected on orthogonalised (Löwdin) atomic orbitals, in second variation, and positive where parallel to the atom's spin.", "As a magnet it has no easy axis, and so no magnetic hardness.", "The dipolar part is summed over the spin density of the run without spin–orbit coupling. It leaves out each atom's field on itself, taking an atom to be all the points that lie nearest to it. With touching spheres as the atoms, it would be −0.011 meV per magnetic atom, in place of −0.012.", "In its projected form, r²SCAN sees the spin density only along the direction that is being tested, so a tilt of the spins away from that direction has no exchange field. Symmetry lets the spins cant when they lie along some of these directions. The projected form leaves out the energy of that canting, which can exceed the whole anisotropy, and reverse its sign.", "The finest k-mesh has 1,296 points. The directions' energies are summed on it by tetrahedra, which have no smearing but converge more slowly with the k-mesh. The density, the spin and orbital moments and the elements' shares have a Gaussian smearing of 0.1 eV. The PAW data and the cutoff, of 528 eV, are the defaults of the DFT code."]}, "run_times": {"this_property": ["r²SCAN single point (20 atoms, 162 k-points, spin-polarised): 27 s on 8 vCPUs (Intel Xeon).", "NumPy and SciPy, dipolar sum over the spin density: 7 s on 8 vCPUs (Intel Xeon).", "r²SCAN single point with force-theorem magnetic anisotropy, continued from the converged state (20 atoms, 162 k-points, 1,296-point k-mesh for the non-self-consistent bands, spin-polarised): 4.1 min on 8 vCPUs (Intel Xeon).", "Together these used 37 vCPU-minutes."]}}